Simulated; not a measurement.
{"property": "how strain changes a point defect's energies", "host": "germanium", "formula": "Ge", "defect": "P on a site of Ge paired with Sb on a site of Ge", "symbol": "P_Ge–Sb_Ge", "method": "Plane-wave PAW DFT, in a supercell of 256 sites with one k-point away from Γ, Gaussian smearing of 0.01 eV and no symmetry, at 0 K and without vibrations, dispersion or spin–orbit coupling. Each charge starts from its own lowest site, structure and spin, which a search of many sites, rebonded shapes and random moves had found in r²SCAN and HSE06, without strain and with an older build. HSE06 relaxed the atoms to 0.005 eV/Å without strain, and to 0.01 at each strain of the series. DD-r²SCAN and r²SCAN each moved the atoms again, without strain. Each method has its own lattice and elastic constants, and its cutoff's middle is 390 eV in HSE06, 450 eV in DD-r²SCAN and 450 eV in r²SCAN. DD-r²SCAN is a dielectric-dependent global hybrid on r²SCAN, whose 5.8% of exact exchange is the inverse of r²SCAN's optical permittivity. Each relaxed cell was searched for lower electronic states. A strained one starts from the unstrained structure and magnetic order, so another form may come lower under strain. Dipoles come from the stress less the perfect supercell's, averaged over the defect's own symmetry. Charged formation energies have Kumagai and Oba's correction, with r²SCAN's static permittivity and its slope in the strain. Their dipoles take the band edge's own slope, in place of the program's estimated offset.", "known_error": "Against measurements, and as a share of their mean size, HSE06 missed the volumes of 12 dopants in Si, Ge, GaAs and diamond by 20% on average, the pressure shifts of 16 levels in Si, Ge, GaAs and InP by 19%, and the traceless dipoles of 6 defects in Si and diamond by 26%, with every clear sign right. Most of those levels' shifts are largely the band's own. No other host was checked, and so no oxide or nitride.", "definitions": "Strain and stress are positive in tension. The conventional cell's a lies along x and its b in the plane of x and y, and tensors are listed as xx, yy, zz, yz, xz and xy. The elastic dipole is minus the formation energy's slope in the strain, with the atoms' chemical potentials fixed. The relaxation volume is that energy's slope in the pressure, where 1 Å³ is 6.24 meV/GPa. It's the crystal's change of volume at a fixed number of sites. An atom's listed neighbours are only its nearest, and may leave out bonds that are over about a tenth longer. A charged defect's values depend on where its electrons go, and have the Fermi level tied to the valence band's top unless they name the conduction band. Where a strain splits either edge, dipoles and slopes take its mean, while the series takes the highest valence state and the lowest conduction one. Germanium's gap and conduction edge are taken at L, as in the real crystal, though a method can put Γ lower. Under biaxial strain the crystal is a film on the named plane with a free face, and under uniaxial stress a bar along the named direction with free sides, both by linear elasticity. Slopes are for the printed orientation under each equivalent plane or direction. The series takes at each sign the one that lowers the energy most, as if the defect could turn. Each charge is oriented and turned by itself, so the difference of two charges' printed slopes needn't be a level's.", "notes": ["In this host relaxation volumes, and the slopes that follow from them, depend on the supercell's size. In r²SCAN a larger supercell changed 9 of 13 tested states' relaxation volumes in this host by 12 to 36%.", "At the charge +2: In the search this pair lay above its separated parts at every Fermi level, so it isn't bound, and would last only while they can't move."], "host_crystal": {"space_group": "Fd-3m", "a_b_c_Å": {"HSE06": [5.686, 5.686, 5.686], "DD-r²SCAN": [5.667, 5.667, 5.667], "r²SCAN": [5.676, 5.676, 5.676]}, "volume_per_atom_Å3": {"HSE06": 22.98, "DD-r²SCAN": 22.75, "r²SCAN": 22.86}, "bulk_modulus_GPa": {"HSE06": 72, "DD-r²SCAN": 74, "r²SCAN": 72}, "elastic_constants_in_HSE06_GPa": {"C11": 128, "C12": 44, "C44": 68}, "band_gap_eV": {"HSE06": 0.74, "DD-r²SCAN": 0.67, "r²SCAN": 0.43}, "gap_under_pressure_meV_per_GPa": {"HSE06": 50.6, "DD-r²SCAN": 48.3, "r²SCAN": 46.5}, "dipole_to_add_per_unit_charge_for_the_conduction_band_in_HSE06_eV": [3.7, 3.7, 3.7, 0.0, 0.0, 0.0]}, "states": [{"charge": 2, "net_spin_μB": 0, "structure_in_HSE06": {"point_group_within_0.04_Å": "3m", "in_words": "One Sb has 1 P at 2.56 Å and 3 Ge at 2.65 to 2.66 Å, and lies on a site of Ge, which in the perfect crystal has 4 neighbours at a mean 2.46 Å. One P has 3 Ge at 2.43 Å and 1 Sb at 2.56 Å, and lies on a site of Ge, which in the perfect crystal has 4 neighbours at a mean 2.46 Å.", "nearest_atoms_Å": ["Sb -0.74 -0.74 0.74", "P 0.74 0.74 -0.74", "Ge 2.10 -0.75 -2.10", "Ge -0.75 2.10 -2.10", "Ge 2.10 2.10 0.75", "Ge 0.79 -2.27 2.27", "Ge -2.27 0.79 2.27", "Ge -2.27 -2.27 -0.79"]}, "Bader_charges_and_volumes_in_HSE06": "Sb +0.14 e and 30.3 Å³; P -0.67 e and 25.1 Å³", "elastic_dipole_eV": {"HSE06": [4.7, 4.7, 4.7, 0.0, 0.0, 0.0], "DD-r²SCAN": [5.2, 5.2, 5.2, 0.0, 0.0, 0.0], "r²SCAN": [5.3, 5.3, 5.3, 0.0, 0.0, 0.0]}, "relaxation_volume_Å3": {"HSE06": 10.3, "DD-r²SCAN": 11.3, "r²SCAN": 11.8}, "relaxation_volume_with_the_Fermi_level_at_the_conduction_band_Å3": {"HSE06": 26.6, "DD-r²SCAN": 26.8, "r²SCAN": 26.7}, "slopes_of_the_formation_energy": {"meV_per_%_of_biaxial_strain": {"(0 0 1), (0 1 0), (1 0 0)": {"HSE06": -61, "DD-r²SCAN": -68, "r²SCAN": -69}}, "meV_per_%_of_strain_under_uniaxial_stress": {"[1 1 0], [1 -1 0], [1 0 -1], [0 1 1], [1 0 1], [0 1 -1]": {"HSE06": -30, "DD-r²SCAN": -33, "r²SCAN": -34}}}}, {"charge": 0, "net_spin_μB": 0, "structure_in_HSE06": {"point_group_within_0.04_Å": "3m", "in_words": "One Sb has 3 Ge at 2.63 Å, and lies 0.27 Å from a site of Ge, which in the perfect crystal has 4 neighbours at a mean 2.46 Å. One P lies between the sites, with 3 Ge at 2.35 Å. A site of Ge, which in the perfect crystal has 4 neighbours at a mean 2.46 Å, is empty, with 1 Sb at 2.19 Å and 3 Ge at 2.49 Å from its middle.", "nearest_atoms_Å": ["Sb -1.08 1.08 -1.08", "P 0.90 -0.90 0.90", "Ge 1.64 -1.64 -1.21", "Ge -1.21 -1.64 1.64", "Ge 1.64 1.21 1.64", "Ge -2.72 2.72 0.17", "Ge -2.72 -0.17 -2.72", "Ge 0.17 2.72 -2.72"]}, "Bader_charges_and_volumes_in_HSE06": "Sb +0.03 e and 32.9 Å³; P -0.68 e and 23.4 Å³", "elastic_dipole_eV": {"HSE06": [3.6, 3.6, 3.6, -2.9, 2.9, -2.9], "DD-r²SCAN": [4.3, 4.3, 4.3, -2.9, 2.9, -2.9], "r²SCAN": [4.3, 4.3, 4.3, -2.8, 2.8, -2.8]}, "relaxation_volume_Å3": {"HSE06": 8.1, "DD-r²SCAN": 9.4, "r²SCAN": 9.7}, "slopes_of_the_formation_energy": {"meV_per_%_of_biaxial_strain": {"(0 0 1), (0 1 0), (1 0 0)": {"HSE06": -47, "DD-r²SCAN": -57, "r²SCAN": -57}}, "meV_per_%_of_strain_under_uniaxial_stress": {"[1 1 0], [1 0 -1], [0 1 1]": {"HSE06": 6, "DD-r²SCAN": 2, "r²SCAN": 1}, "[1 -1 0], [1 0 1], [0 1 -1]": {"HSE06": -52, "DD-r²SCAN": -58, "r²SCAN": -57}}}}], "levels": [{"transition": "(+2/0)", "above_the_valence_band_eV": {"HSE06": 0.39, "DD-r²SCAN": 0.32, "r²SCAN": 0.21}, "growth_of_its_distance_from_the_valence_band_meV_per_GPa": {"HSE06": -7, "DD-r²SCAN": -6, "r²SCAN": -6}, "growth_of_its_distance_from_the_conduction_band_meV_per_GPa": {"HSE06": 58, "DD-r²SCAN": 54, "r²SCAN": 53}}], "agreement_of_the_methods": "Each of the defect's volumes and slopes has 3 methods. Of the 9 that aren't close to zero, they agree on every sign, and their range is a median 12% of the largest size. They agree on the order of the charges' volumes.", "series_in_HSE06": {"hydrostatic_pressure": {"volume_change_%": [-1.5, 0.0, 1.5], "pressure_GPa": [1.13, 0.0, -1.04], "band_gap_eV": [0.796, 0.74, 0.686], "charge_+2": {"change_in_formation_energy_meV": [69, 0, -67], "the_same_at_the_conduction_band_meV": [180, 0, -176], "mean_distance_from_Sb_to_its_1_nearest_P_Å": [2.554, 2.565, 2.576], "mean_distance_from_P_to_its_3_nearest_Ge_Å": [2.42, 2.433, 2.447]}, "charge_0": {"change_in_formation_energy_meV": [54, 0, -55], "mean_distance_from_Sb_to_its_3_nearest_Ge_Å": [2.622, 2.632, 2.641], "mean_distance_from_P_to_its_3_nearest_Ge_Å": [2.343, 2.351, 2.36]}, "(+2/0)_above_the_valence_band_eV": [0.381, 0.389, 0.395]}, "biaxial_strain_on_(0 0 1)_unless_another_is_named": {"strain_%": [-2.0, -1.0, 0.0, 1.0, 2.0], "stress_GPa": [-3.05, -1.47, 0.0, 1.36, 2.62], "volume_change_per_unit_strain": 1.3, "band_gap_eV": [0.715, 0.735, 0.74, 0.598, 0.45], "rise_of_the_valence_top_beyond_its_mean_slope_meV": [101, 48, 0, 91, 179], "what_spin–orbit_coupling_would_add_to_that_rise_meV": [1, 0, 0, -35, -54], "charge_+2": {"change_in_formation_energy_meV": [317, 155, 0, 121, 234], "the_same_at_the_conduction_band_meV": [266, 144, 0, -164, -347], "mean_distance_from_Sb_to_its_1_nearest_P_Å": [2.547, 2.556, 2.565, 2.574, 2.584], "mean_distance_from_P_to_its_3_nearest_Ge_Å": [2.41, 2.422, 2.433, 2.445, 2.457]}, "charge_0": {"change_in_formation_energy_meV": [72, 42, 0, -53, -115], "mean_distance_from_Sb_to_its_3_nearest_Ge_Å": [2.616, 2.624, 2.632, 2.64, 2.648], "mean_distance_from_P_to_its_3_nearest_Ge_Å": [2.336, 2.344, 2.351, 2.359, 2.367]}, "(+2/0)_above_the_valence_band_eV": [0.267, 0.333, 0.389, 0.302, 0.214]}, "uniaxial_stress_along_[1 1 0]_unless_another_is_named": {"strain_%": [-1.0, 0.0, 1.0], "stress_GPa": [-1.42, 0.0, 1.35], "volume_change_per_unit_strain": 0.64, "band_gap_eV": [0.639, 0.74, 0.616], "rise_of_the_valence_top_beyond_its_mean_slope_meV": [68, 0, 44], "what_spin–orbit_coupling_would_add_to_that_rise_meV": [-27, 0, -12], "charge_+2": {"change_in_formation_energy_meV": [164, 0, 58], "the_same_at_the_conduction_band_meV": [-38, 0, -191], "mean_distance_from_Sb_to_its_1_nearest_P_Å": [2.557, 2.565, 2.574], "mean_distance_from_P_to_its_3_nearest_Ge_Å": [2.43, 2.433, 2.437]}, "charge_0": {"direction": ["[1 1 0]", null, "[1 -1 0]"], "change_in_formation_energy_meV": [-9, 0, -56], "mean_distance_from_Sb_to_its_3_nearest_Ge_Å": [2.627, 2.632, 2.634], "mean_distance_from_P_to_its_3_nearest_Ge_Å": [2.345, 2.351, 2.352]}, "(+2/0)_above_the_valence_band_eV": [0.302, 0.389, 0.332]}}, "run_times": ["HSE06 relaxation and search for lower states of the perfect supercell, in the DFT code (256 atoms): 84 s on one H200.", "HSE06 relaxation and search for lower states, in the DFT code, 2 runs (256 atoms): 90 s each on one H100.", "HSE06 relaxations and searches for lower states under strain of the perfect supercell, in the DFT code, 4 runs (256 atoms): 146 to 266 s each on one H200.", "HSE06 relaxations and searches for lower states under strain, in the DFT code, 2 runs (256 atoms): 640 to 763 s each on one H100.", "DD-r²SCAN relaxation and search for lower states of the perfect supercell, in the DFT code (256 atoms): 108 s on one H200.", "DD-r²SCAN relaxation and search for lower states, in the DFT code, 2 runs (256 atoms): 108 to 109 s each on one H100.", "r²SCAN relaxation and search for lower states of the perfect supercell, in the DFT code (256 atoms): 252 s on 32 vCPUs (AMD EPYC).", "r²SCAN relaxation and search for lower states, in the DFT code, 2 runs (256 atoms): 496 to 542 s each on 32 vCPUs (AMD EPYC 9755)."]}